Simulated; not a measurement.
{"series": "Core-level shifts of the host's atoms around a guest on a site of N in cubic BN", "what_changes": "the guest and the charge, and with them at times the shape or the kind of site", "about": "These values are gathered from the members' own records, and the series may have further members that aren't given here. A pair of members is compared in the methods that have both. The methods disagree on it if two put it in opposite orders, each by more than any stated margin, and it's otherwise too close to tell if one is within that margin. Signs are counted likewise. A percentage is null where the mean size is within the margin. Agreement between methods doesn't show that they're right.", "quantities": [{"quantity": "the N 1s shift of any N that is bonded to H, or else of the defect's own N, or else of the one whose bonds it changes most, or if our count of bonds finds none, of the one within 5.5 Å that has the largest initial-state shift, against its own site in the perfect crystal (or, if it's on none, the mean of the sites), in eV", "methods_and_checks": ["Each is a ΔSCF shift in VASP, with a whole core hole, on r²SCAN's structure in a cell of 216 sites, and is positive for a higher binding energy. A small v is a vacancy. This method missed its lab check: r²SCAN's shifts of hosts' atoms were a mean 56% off those measured for the same bonds at surfaces, at interfaces and in films, mostly too large at charged defects and too small at neutral ones, and its shifts of guests were 89% off. That of Si–H in silicon had the wrong sign, and no metal's line was checked."], "members": [{"member": "C_N(+1)", "note": "The N is on or near a site of its own, 2.6 Å from the nearest part of the defect, and has 4 B at 1.51 to 1.62 Å. It was chosen for its initial-state shift. With the hole the far atoms feel only part of the charge that they do of a hole in the perfect crystal (61% in r²SCAN, 64% in HSE06 and 59% in PBEsol). So some charge may have fallen towards that hole, or another final state may lie close by, and this shift is less sure.", "r²SCAN": 0.69, "HSE06": 0.86, "PBEsol": 0.64}, {"member": "C_N(-1)", "note": "The N is on or near a site of its own, 2.6 Å from the nearest part of the defect, and has 4 B at 1.54 to 1.59 Å. It was chosen for its initial-state shift.", "r²SCAN": -0.83, "HSE06": -0.84, "PBEsol": -0.83}, {"member": "O_N(+1)", "note": "The N is on or near a site of its own, 2.5 Å from the nearest part of the defect, and has 4 B at 1.53 to 1.58 Å. It was chosen for its initial-state shift.", "r²SCAN": 0.82, "HSE06": 0.82, "PBEsol": 0.81}, {"member": "O_N(-1)", "note": "The N is on or near a site of its own, 5.4 Å from the nearest part of the defect, and has 3 B at 1.48 to 1.49 Å.", "r²SCAN": -2.57, "HSE06": -2.65, "PBEsol": -2.53}, {"member": "S_N(+1)", "note": "The N is on or near a site of its own, 2.6 Å from the nearest part of the defect, and has 4 B at 1.53 to 1.58 Å. It was chosen for its initial-state shift.", "r²SCAN": 0.78, "HSE06": 0.79, "PBEsol": 0.78}], "agreement": {"margin": 0.1, "all methods": {"on_each_member's_sign": {"agree": 5, "disagree": 0}, "on_each_pair's_order": {"agree": 7, "disagree": 0, "too_close_to_tell": 3}}, "HSE06 against r²SCAN": {"on_each_member's_sign": {"agree": 5, "disagree": 0}, "on_each_pair's_order": {"agree": 7, "disagree": 0, "too_close_to_tell": 3}, "mean_difference": 0.018, "mean_absolute_difference_as_percent_of_the_mean_size": 4.7, "mean_absolute_difference_in_changes_between_members_as_percent_of_their_mean_size": 6.2}, "PBEsol against r²SCAN": {"on_each_member's_sign": {"agree": 5, "disagree": 0}, "on_each_pair's_order": {"agree": 8, "disagree": 0, "too_close_to_tell": 2}, "mean_difference": -0.004, "mean_absolute_difference_as_percent_of_the_mean_size": 1.8, "mean_absolute_difference_in_changes_between_members_as_percent_of_their_mean_size": 2.3}}}, {"quantity": "the B 1s shift of the defect's own B, or else of the one whose bonds it changes most, or if our count of bonds finds none, of the one within 5.5 Å that has the largest initial-state shift, against its own site in the perfect crystal (or, if it's on none, the mean of the sites), in eV", "methods_and_checks": ["Each is a ΔSCF shift in VASP, with a whole core hole, on r²SCAN's structure in a cell of 216 sites, and is positive for a higher binding energy. A small v is a vacancy. This method missed its lab check: r²SCAN's shifts of hosts' atoms were a mean 56% off those measured for the same bonds at surfaces, at interfaces and in films, mostly too large at charged defects and too small at neutral ones, and its shifts of guests were 89% off. That of Si–H in silicon had the wrong sign, and no metal's line was checked. In our test on one pair of gas molecules, the frozen core of this PAW file for B made the B 1s shift 7% larger than all-electron ΔSCF's in PySCF."], "members": [{"member": "C_N(-1)", "note": "The B is on or near a site of its own, 1.6 Å from the nearest part of the defect, and has 1 C at 1.55 Å and 3 N at 1.59 Å.", "r²SCAN": -2.02, "HSE06": -2.03, "PBEsol": -1.96}, {"member": "O_N(+1)", "note": "The B is on or near a site of its own, 1.6 Å from the nearest part of the defect, and has 3 N at 1.53 Å and 1 O at 1.65 Å.", "r²SCAN": 1.66, "HSE06": 1.71, "PBEsol": 1.63}, {"member": "O_N(-1)", "note": "The B is on or near a site of its own, 2.3 Å from the nearest part of the defect, and has 3 N at 1.53 Å and 1 B at 1.64 Å.", "r²SCAN": -2.97, "HSE06": -3.06, "PBEsol": -2.77}, {"member": "S_N(+1)", "note": "The B is on or near a site of its own, 1.8 Å from the nearest part of the defect, and has 3 N at 1.53 Å and 1 S at 1.78 Å.", "r²SCAN": 0.57, "HSE06": 0.58, "PBEsol": 0.59}], "agreement": {"margin": 0.1, "all methods": {"on_each_member's_sign": {"agree": 4, "disagree": 0}, "on_each_pair's_order": {"agree": 6, "disagree": 0}}, "HSE06 against r²SCAN": {"on_each_member's_sign": {"agree": 4, "disagree": 0}, "on_each_pair's_order": {"agree": 6, "disagree": 0}, "mean_difference": -0.01, "mean_absolute_difference_as_percent_of_the_mean_size": 2.2, "mean_absolute_difference_in_changes_between_members_as_percent_of_their_mean_size": 2.7}, "PBEsol against r²SCAN": {"on_each_member's_sign": {"agree": 4, "disagree": 0}, "on_each_pair's_order": {"agree": 6, "disagree": 0}, "mean_difference": 0.0625, "mean_absolute_difference_as_percent_of_the_mean_size": 4.3, "mean_absolute_difference_in_changes_between_members_as_percent_of_their_mean_size": 4.4}}}]}